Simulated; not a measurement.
{"material": "P6₃/mmc ScAl₃C₃(10-12) on F-43m BP(110)", "family": "junctions of semiconductors and insulators", "design": {"substrate": "BP", "film": "ScAl3C3", "fit": 1}, "method": "One abrupt interface between two stoichiometric slabs in vacuum, at 0 K, with the film strained to the substrate. Indices are on the axes of each space group's standard setting. Each crystal was relaxed beforehand in r²SCAN+rVV10 in VASP. The learned potential PET-MAD ranked its faces and endings, and with D3 chose the arrangement, and but for magnetic metals and some other magnets set the film's thinning and inner displacements and each slab's far face, which DFT holds as they are. r²SCAN+rVV10 in our DFT code (PAW, 480 eV, dipole correction) relaxed up to 6 Å on each side of the interface, and the same atoms of each slab alone, for up to three pairs of endings. The values are those of the pair with the highest work of separation less the cost of its two cuts, which is the potential's less what the bare slabs gain in DFT. Band edges are those of the unstrained bulk crystals in HSE06, plus any spin–orbit shift from r²SCAN in VASP, lined up by the atoms' potentials in each slab's middle, and followed to the interface along any field there.", "check_against_measurements": {"summary": "The valence offsets were compared with published measurements on 103 pairs, whatever face was measured, and the conduction offsets on 40, many of them derived from measured gaps. They were 0.91 and 0.93 eV off (root mean square). Half of the valence offsets were within 0.38 eV, but 19 missed by over 1 eV, and the worst by 3.9 eV. Sorted afterwards, those with a face that is said to be made neutral by a partly filled plane, or with a warning of a field, did no better than predicting no change, and those with a gap of over 6 eV were about 1.2 eV off. The work and the dipole are unchecked. About a fifth of the library was added after this comparison: most of its magnets, ordered alloys and semimetals, every crystal of over 24 atoms, and those with Pr, Nd or a noble gas.", "properties": {"valence offset": {"bar": "missed, with a mean error in a change of 0.92 eV, against a bar of 0.35 and 1.76 for predicting no change", "least_change_taken_as_resolved": "0.95 eV"}, "conduction offset": {"bar": "missed, with a mean error in a change of 0.70 eV, against a bar of 0.35 and 1.42 for predicting no change", "least_change_taken_as_resolved": "0.95 eV"}}}, "known_limit": "Our DFT code often warns that a k-mesh, which is shifted off Γ, lacks the crystal's symmetry. For 107 bulk crystals with that warning, the HSE06 gaps were within 0.1 eV of VASP's. Its effect on the slabs is untested.", "warnings": ["Nothing tests how far the two crystals would react in time, or whether this interface could be grown. Other faces, endings or oxygen contents can give very different values."], "caution": "Some of these results are doubtful; see the notes after them.", "substrate": {"formula": "BP", "space_group": "F-43m", "lattice_lengths_A": [4.527, 4.527, 4.527], "face": "(110)", "cells_in_the_ending": 1, "outer_planes_before_relaxing": "BP, BP at 1.6 Å", "on_the_relaxed_bare_face": "each element's outermost atom lies at a depth of 0.0 Å for P and 0.5 Å for B", "hse06_gap_eV": 1.95, "r2scan_rvv10_gap_without_spin_orbit_coupling_eV": 1.38, "spin_orbit_coupling_included": false, "bare_ionisation_energy_eV": 6.09, "bare_electron_affinity_eV": 4.14}, "film": {"formula": "ScAl3C3", "space_group": "P6_3/mmc", "lattice_lengths_A": [3.342, 3.342, 16.691], "face": "(10-12)", "cells_in_the_ending": 1, "outer_planes_before_relaxing": "AlC, Al₂C₂ at 1.0 Å, Sc₂Al at 1.4 Å, AlC₂ at 1.8 Å (the cut goes through a plane of Al₂C₂, and leaves it partly filled, with AlC)", "on_the_relaxed_bare_face": "each element's outermost atom lies at a depth of 0.0 Å for Al, 0.0 Å for C and 1.1 Å for Sc", "note": "The lattice lengths are the unstrained crystal's, and the bare levels the strained film's.", "hse06_gap_eV": 0.73, "r2scan_rvv10_gap_without_spin_orbit_coupling_eV": 0.26, "spin_orbit_coupling_included": false, "bare_ionisation_energy_eV": 4.58, "bare_electron_affinity_eV": 3.85}, "fit": "1 cell of ScAl₃C₃(10-12) on 4 of BP(110), with [1-210] along [1-10], in 58.0 Å² and 238 atoms; the film is strained by +2.5% and −4.2% in the plane and +0.8% along its normal", "values": {"valence_offset_eV": 0.04, "conduction_offset_eV": -1.18, "work_of_separation_J_per_m2": 2.31, "shortest_distance_across_A": 1.66, "interface_dipole_eV": -1.47, "alignment": "between types I and II, as the two valence edges are nearly level"}, "standard_errors": {}, "definitions": {"valence_offset_eV": "The film's valence edge less the substrate's.", "conduction_offset_eV": "The film's conduction edge less the substrate's.", "work_of_separation_J_per_m2": "The energy to part the interface into two relaxed slabs, with the film still strained.", "shortest_distance_across_A": "The shortest distance between an atom of the substrate and one of the film.", "interface_dipole_eV": "How far joining raises the film's levels against the substrate's, from where a common vacuum level puts them."}, "search": ["the learned potential PET-MAD, with D3's dispersion, relaxed 32 placings, and has a work of separation of 2.39 J/m² for this one", "BP ends, before relaxing and in one cell of its face, in BP, BP at 1.6 Å", "ScAl₃C₃ ends, before relaxing and in one cell of its face, in AlC, Al₂C₂ at 1.0 Å, Sc₂Al at 1.4 Å, AlC₂ at 1.8 Å (the cut goes through a plane of Al₂C₂, and leaves it partly filled, with AlC)"], "other_endings": [], "bonding": "shortest distance across 1.66 Å (C–B, the film's atom first); contacts within 1.17 times their covalent radii and 0.7 Å of both atoms' shortest: C–B 3.5 per nm² at 1.66–1.68 Å, C–P 1.7 per nm² at 2.00 Å, Al–B 1.7 per nm² at 2.15 Å, Al–P 3.5 per nm² at 2.24–2.61 Å, Sc–P 5.2 per nm² at 2.50–3.10 Å", "structure": {"cell_A": [[3.201, 0.0, 0.0], [0.0, 18.108, 0.0], [0.0, 0.0, 60.48]], "symbols": "B P B P B P B P B P B P B P B P B P B P B P B P B P B P B P B P B P B P B P B P B P B P B P B P B P B P B P B P B P B P B P B P B P B P B P B P B P B P B P B P B P B P B P B P B P B P B P B P B P B P B P B P B P B P B P B P C Al Al C C Al Sc Sc Al C Al C Al C C Al Al C C Al Sc Sc Al C Al C Al C C Al Al C C Al Sc Sc Al C Al C Al C C Al Al C C Al Sc Sc Al C Al C Al C C Al Al C C Al Sc Sc Al C Al C Al C C Al Al C C Al Sc Sc Al C Al C Al C C Al Al C C Al Sc Sc Al C Al C Al C C Al Al C C Al Sc Sc Al C Al C Al C C Al Al C C Al Sc Sc Al C Al C Al C", "substrate_atoms": 112, "positions_from_the_learned_potential_A": [[1.6, 2.03, 7.55], [0.0, 1.09, 7.08], [0.0, 0.0, 8.8], [1.6, 3.43, 8.82], [1.6, 2.26, 10.43], [0.0, 1.13, 10.42], [0.0, 0.0, 12.02], [1.6, 3.4, 12.02], [1.6, 2.26, 13.63], [0.0, 1.13, 13.63], [0.0, 0.0, 15.23], [1.6, 3.4, 15.23], [1.6, 2.26, 16.83], [0.0, 1.13, 16.83], [0.0, 0.0, 18.43], [1.6, 3.4, 18.43], [1.6, 2.26, 20.03], [0.0, 1.13, 20.03], [0.0, 0.0, 21.63], [1.6, 3.4, 21.63], [1.59, 2.25, 23.2], [3.19, 1.12, 23.21], [3.19, 18.06, 24.8], [1.58, 3.42, 24.75], [1.57, 2.23, 26.25], [3.14, 1.14, 26.3], [2.82, 0.41, 28.08], [1.87, 3.19, 27.88], [1.6, 6.56, 7.55], [0.0, 5.61, 7.08], [0.0, 4.53, 8.8], [1.6, 7.95, 8.82], [1.6, 6.79, 10.43], [0.0, 5.66, 10.42], [0.0, 4.53, 12.02], [1.6, 7.92, 12.02], [1.6, 6.79, 13.63], [0.0, 5.66, 13.63], [0.0, 4.53, 15.23], [1.6, 7.92, 15.23], [1.6, 6.79, 16.83], [0.0, 5.66, 16.83], [0.0, 4.53, 18.43], [1.6, 7.92, 18.43], [1.6, 6.79, 20.03], [0.0, 5.66, 20.03], [0.0, 4.53, 21.63], [1.6, 7.92, 21.63], [1.61, 6.79, 23.21], [0.0, 5.67, 23.21], [3.19, 4.54, 24.79], [1.64, 7.88, 24.83], [1.63, 6.74, 26.43], [0.05, 5.59, 26.45], [0.15, 4.37, 27.96], [1.57, 7.9, 27.99], [1.6, 11.08, 7.55], [0.0, 10.14, 7.08], [0.0, 9.06, 8.8], [1.6, 12.48, 8.82], [1.6, 11.32, 10.43], [0.0, 10.18, 10.42], [0.0, 9.05, 12.02], [1.6, 12.45, 12.02], [1.6, 11.32, 13.63], [0.0, 10.19, 13.63], [0.0, 9.05, 15.23], [1.6, 12.45, 15.23], [1.6, 11.32, 16.83], [0.0, 10.19, 16.83], [0.0, 9.05, 18.43], [1.6, 12.45, 18.43], [1.6, 11.32, 20.03], [0.0, 10.19, 20.03], [0.0, 9.05, 21.63], [1.6, 12.45, 21.63], [1.6, 11.34, 23.23], [0.01, 10.19, 23.25], [0.04, 9.0, 24.84], [1.6, 12.5, 24.81], [1.68, 11.29, 26.29], [0.06, 10.18, 26.41], [3.14, 9.09, 28.14], [1.77, 12.44, 27.81], [1.6, 15.61, 7.55], [0.0, 14.67, 7.08], [0.0, 13.58, 8.8], [1.6, 17.01, 8.82], [1.6, 15.84, 10.43], [0.0, 14.71, 10.42], [0.0, 13.58, 12.02], [1.6, 16.98, 12.02], [1.6, 15.84, 13.63], [0.0, 14.71, 13.63], [0.0, 13.58, 15.23], [1.6, 16.98, 15.23], [1.6, 15.84, 16.83], [0.0, 14.71, 16.83], [0.0, 13.58, 18.43], [1.6, 16.98, 18.43], [1.6, 15.84, 20.03], [0.0, 14.71, 20.03], [0.0, 13.58, 21.63], [1.6, 16.98, 21.63], [1.6, 15.84, 23.25], [3.2, 14.72, 23.26], [3.19, 13.65, 24.91], [1.59, 16.95, 24.88], [1.52, 15.94, 26.61], [3.17, 14.8, 26.63], [0.23, 13.52, 28.16], [1.26, 17.24, 28.26], [2.68, 7.93, 53.34], [1.08, 16.35, 53.4], [2.68, 5.97, 53.08], [1.08, 14.47, 52.91], [2.68, 17.26, 52.77], [1.08, 7.71, 52.37], [2.68, 9.88, 52.25], [1.08, 0.94, 52.35], [1.08, 12.77, 52.04], [2.68, 2.44, 51.91], [2.68, 14.97, 52.01], [1.08, 5.55, 52.12], [1.08, 3.6, 51.58], [2.68, 12.04, 51.12], [1.08, 9.11, 50.93], [2.68, 17.32, 50.69], [1.08, 5.89, 50.16], [2.68, 15.36, 50.1], [1.08, 0.22, 50.06], [2.68, 8.52, 49.8], [1.08, 10.99, 49.63], [2.68, 2.0, 49.71], [2.68, 13.44, 49.48], [1.08, 3.76, 49.32], [1.08, 15.69, 49.16], [2.68, 6.59, 49.26], [2.68, 4.67, 48.51], [1.08, 13.03, 48.3], [2.68, 9.91, 48.27], [1.08, 0.17, 48.02], [2.68, 7.25, 47.41], [1.08, 16.32, 47.37], [2.68, 1.2, 47.32], [1.08, 9.54, 47.12], [2.68, 11.95, 46.91], [1.08, 2.9, 46.91], [1.08, 14.37, 46.7], [2.68, 4.6, 46.49], [2.68, 16.66, 46.41], [1.08, 7.59, 46.45], [1.08, 5.63, 45.8], [2.68, 14.0, 45.52], [1.08, 10.88, 45.54], [2.68, 1.14, 45.26], [1.08, 8.22, 44.65], [2.68, 17.29, 44.61], [1.08, 2.17, 44.57], [2.68, 10.51, 44.36], [1.08, 12.92, 44.15], [2.68, 3.87, 44.15], [2.68, 15.34, 43.95], [1.08, 5.57, 43.74], [1.08, 17.63, 43.65], [2.68, 8.56, 43.69], [2.68, 6.6, 43.04], [1.08, 14.97, 42.77], [2.68, 11.85, 42.78], [1.08, 2.11, 42.51], [2.68, 9.19, 41.9], [1.08, 0.15, 41.86], [2.68, 3.14, 41.81], [1.08, 11.48, 41.6], [2.68, 13.9, 41.4], [1.08, 4.84, 41.39], [1.08, 16.31, 41.19], [2.68, 6.55, 40.98], [2.68, 0.49, 40.9], [1.08, 9.53, 40.93], [1.08, 7.58, 40.28], [2.68, 15.94, 40.01], [1.08, 12.82, 40.03], [2.68, 3.08, 39.75], [1.08, 10.17, 39.14], [2.68, 1.12, 39.1], [1.08, 4.11, 39.05], [2.68, 12.45, 38.85], [1.08, 14.87, 38.64], [2.68, 5.82, 38.64], [2.68, 17.28, 38.43], [1.08, 7.52, 38.22], [1.08, 1.46, 38.14], [2.68, 10.5, 38.18], [2.68, 8.55, 37.53], [1.08, 16.91, 37.25], [2.68, 13.79, 37.27], [1.08, 4.06, 36.99], [2.68, 11.14, 36.38], [1.08, 2.1, 36.34], [2.68, 5.08, 36.3], [1.08, 13.43, 36.09], [2.68, 15.84, 35.88], [1.08, 6.79, 35.88], [1.08, 0.15, 35.68], [2.68, 8.49, 35.47], [2.68, 2.44, 35.38], [1.08, 11.48, 35.42], [1.08, 9.52, 34.77], [2.66, 17.88, 34.5], [1.04, 14.77, 34.45], [2.7, 4.98, 34.3], [1.03, 11.99, 33.5], [2.69, 3.07, 33.6], [1.11, 6.06, 33.74], [2.63, 14.38, 33.29], [1.0, 16.81, 33.14], [2.73, 7.7, 33.23], [2.64, 1.14, 33.01], [1.14, 9.46, 32.7], [1.1, 3.28, 32.58], [2.61, 12.43, 32.47], [2.75, 10.35, 31.9], [1.0, 0.89, 31.77], [2.53, 15.87, 31.67], [1.2, 5.83, 31.8], [2.34, 13.38, 30.73], [1.23, 4.1, 30.86], [2.8, 6.78, 31.07], [0.91, 15.56, 30.46], [2.57, 18.05, 30.5], [1.19, 8.2, 30.46], [0.95, 2.29, 30.15], [2.91, 9.89, 29.8], [2.86, 4.97, 29.96], [0.68, 13.8, 29.71], [1.31, 10.87, 29.36], [2.52, 1.76, 29.05]], "relaxed_positions_A": [[1.6, 2.03, 7.55], [0.0, 1.09, 7.08], [0.0, 0.0, 8.8], [1.6, 3.43, 8.82], [1.6, 2.26, 10.43], [0.0, 1.13, 10.42], [0.0, 0.0, 12.02], [1.6, 3.4, 12.02], [1.6, 2.26, 13.63], [0.0, 1.13, 13.63], [0.0, 0.0, 15.23], [1.6, 3.4, 15.23], [1.6, 2.26, 16.83], [0.0, 1.13, 16.83], [0.0, 0.0, 18.43], [1.6, 3.4, 18.43], [1.6, 2.26, 20.03], [0.0, 1.13, 20.03], [0.0, 0.0, 21.63], [1.6, 3.4, 21.63], [1.59, 2.25, 23.21], [3.19, 1.12, 23.22], [3.18, 18.06, 24.81], [1.58, 3.41, 24.77], [1.56, 2.22, 26.28], [3.13, 1.13, 26.32], [2.84, 0.4, 28.12], [1.86, 3.21, 27.88], [1.6, 6.56, 7.55], [0.0, 5.61, 7.08], [0.0, 4.53, 8.8], [1.6, 7.95, 8.82], [1.6, 6.79, 10.43], [0.0, 5.66, 10.42], [0.0, 4.53, 12.02], [1.6, 7.92, 12.02], [1.6, 6.79, 13.63], [0.0, 5.66, 13.63], [0.0, 4.53, 15.23], [1.6, 7.92, 15.23], [1.6, 6.79, 16.83], [0.0, 5.66, 16.83], [0.0, 4.53, 18.43], [1.6, 7.92, 18.43], [1.6, 6.79, 20.03], [0.0, 5.66, 20.03], [0.0, 4.53, 21.63], [1.6, 7.92, 21.63], [1.61, 6.79, 23.22], [0.0, 5.67, 23.22], [3.19, 4.54, 24.81], [1.64, 7.88, 24.83], [1.63, 6.74, 26.43], [0.05, 5.6, 26.47], [0.15, 4.38, 27.99], [1.57, 7.91, 28.0], [1.6, 11.08, 7.55], [0.0, 10.14, 7.08], [0.0, 9.06, 8.8], [1.6, 12.48, 8.82], [1.6, 11.32, 10.43], [0.0, 10.18, 10.42], [0.0, 9.05, 12.02], [1.6, 12.45, 12.02], [1.6, 11.32, 13.63], [0.0, 10.19, 13.63], [0.0, 9.05, 15.23], [1.6, 12.45, 15.23], [1.6, 11.32, 16.83], [0.0, 10.19, 16.83], [0.0, 9.05, 18.43], [1.6, 12.45, 18.43], [1.6, 11.32, 20.03], [0.0, 10.19, 20.03], [0.0, 9.05, 21.63], [1.6, 12.45, 21.63], [1.61, 11.34, 23.22], [0.01, 10.19, 23.25], [0.04, 9.01, 24.86], [1.6, 12.5, 24.81], [1.68, 11.3, 26.3], [0.05, 10.19, 26.43], [3.12, 9.1, 28.11], [1.77, 12.44, 27.82], [1.6, 15.61, 7.55], [0.0, 14.67, 7.08], [0.0, 13.58, 8.8], [1.6, 17.01, 8.82], [1.6, 15.84, 10.43], [0.0, 14.71, 10.42], [0.0, 13.58, 12.02], [1.6, 16.98, 12.02], [1.6, 15.84, 13.63], [0.0, 14.71, 13.63], [0.0, 13.58, 15.23], [1.6, 16.98, 15.23], [1.6, 15.84, 16.83], [0.0, 14.71, 16.83], [0.0, 13.58, 18.43], [1.6, 16.98, 18.43], [1.6, 15.84, 20.03], [0.0, 14.71, 20.03], [0.0, 13.58, 21.63], [1.6, 16.98, 21.63], [1.59, 15.84, 23.26], [3.2, 14.72, 23.26], [3.19, 13.64, 24.92], [1.58, 16.95, 24.89], [1.53, 15.94, 26.62], [3.18, 14.79, 26.65], [0.23, 13.51, 28.2], [1.28, 17.23, 28.27], [2.66, 7.93, 53.4], [1.06, 16.35, 53.46], [2.66, 5.96, 53.14], [1.06, 14.46, 52.97], [2.66, 17.25, 52.83], [1.06, 7.71, 52.43], [2.66, 9.87, 52.31], [1.06, 0.94, 52.41], [1.06, 12.77, 52.11], [2.66, 2.43, 51.98], [2.66, 14.97, 52.07], [1.06, 5.54, 52.18], [1.06, 3.6, 51.64], [2.66, 12.04, 51.18], [1.06, 9.1, 50.99], [2.66, 17.32, 50.75], [1.06, 5.89, 50.22], [2.66, 15.35, 50.17], [1.06, 0.22, 50.12], [2.66, 8.52, 49.86], [1.06, 10.99, 49.69], [2.66, 1.99, 49.77], [2.66, 13.43, 49.54], [1.06, 3.76, 49.38], [1.06, 15.69, 49.22], [2.66, 6.58, 49.32], [2.66, 4.66, 48.57], [1.06, 13.02, 48.36], [2.66, 9.9, 48.33], [1.06, 0.16, 48.08], [2.66, 7.25, 47.47], [1.06, 16.31, 47.43], [2.66, 1.19, 47.39], [1.06, 9.53, 47.18], [2.66, 11.95, 46.97], [1.06, 2.9, 46.97], [1.06, 14.36, 46.77], [2.66, 4.6, 46.56], [2.66, 16.65, 46.47], [1.06, 7.58, 46.51], [1.06, 5.63, 45.86], [2.66, 13.99, 45.59], [1.06, 10.87, 45.6], [2.66, 1.14, 45.33], [1.06, 8.22, 44.72], [2.66, 17.28, 44.68], [1.06, 2.16, 44.63], [2.66, 10.51, 44.42], [1.06, 12.92, 44.22], [2.66, 3.87, 44.21], [2.66, 15.33, 44.01], [1.06, 5.57, 43.8], [1.06, 17.62, 43.72], [2.66, 8.55, 43.75], [2.66, 6.6, 43.1], [1.06, 14.97, 42.83], [2.66, 11.84, 42.85], [1.06, 2.11, 42.57], [2.66, 9.19, 41.96], [1.06, 0.15, 41.92], [2.66, 3.14, 41.87], [1.06, 11.48, 41.67], [2.66, 13.89, 41.46], [1.06, 4.84, 41.46], [1.06, 16.31, 41.25], [2.66, 6.54, 41.04], [2.66, 0.49, 40.96], [1.06, 9.53, 41.0], [1.06, 7.57, 40.35], [2.66, 15.94, 40.07], [1.06, 12.82, 40.09], [2.66, 3.08, 39.81], [1.06, 10.16, 39.2], [2.66, 1.12, 39.16], [1.06, 4.11, 39.11], [2.66, 12.45, 38.91], [1.06, 14.87, 38.7], [2.66, 5.81, 38.7], [2.66, 17.28, 38.5], [1.06, 7.51, 38.29], [1.06, 1.46, 38.2], [2.66, 10.5, 38.24], [2.66, 8.54, 37.59], [1.06, 16.91, 37.32], [2.66, 13.79, 37.33], [1.06, 4.05, 37.06], [2.66, 11.14, 36.44], [1.06, 2.09, 36.41], [2.66, 5.08, 36.36], [1.06, 13.42, 36.15], [2.66, 15.84, 35.95], [1.06, 6.79, 35.94], [1.06, 0.14, 35.74], [2.66, 8.49, 35.53], [2.66, 2.43, 35.45], [1.06, 11.47, 35.48], [1.06, 9.52, 34.83], [2.64, 17.89, 34.57], [1.03, 14.79, 34.52], [2.68, 4.99, 34.36], [1.03, 11.87, 33.52], [2.68, 3.07, 33.65], [1.09, 6.08, 33.8], [2.62, 14.33, 33.35], [1.0, 16.79, 33.2], [2.7, 7.71, 33.27], [2.63, 1.14, 33.07], [1.12, 9.53, 32.78], [1.08, 3.25, 32.62], [2.61, 12.42, 32.53], [2.73, 10.34, 31.91], [1.0, 0.91, 31.82], [2.54, 15.94, 31.72], [1.16, 5.84, 31.86], [2.35, 13.25, 30.74], [1.2, 4.11, 30.91], [2.76, 6.79, 31.14], [0.92, 15.52, 30.55], [2.56, 18.07, 30.55], [1.15, 8.19, 30.45], [0.94, 2.32, 30.15], [2.87, 9.91, 29.85], [2.82, 4.95, 30.0], [0.69, 13.76, 29.77], [1.26, 10.89, 29.36], [2.52, 1.75, 29.07]], "largest_force_eV_per_A": 0.03}, "notes_on_the_results": {"warnings": ["ScAl₃C₃'s bare levels, and so the dipole, are those of its partly filled plane, and may be far from a real surface's. So may the line-up, where the crystals hardly bond."]}, "run_times": ["structure search with the learned potential PET-MAD and D3 (238 atoms): 942 s on 16 vCPUs (AMD EPYC).", "r²SCAN+rVV10 potentials and edges of a bulk crystal in our DFT code, 2 runs (2 to 14 atoms): 6 to 11 s each on 16 vCPUs (Intel Xeon).", "HSE06 band edges of a bulk crystal in our DFT code, 2 runs (2 to 14 atoms): 7 s each on 16 vCPUs (AMD EPYC, Intel Xeon).", "r²SCAN+rVV10 relaxation of a slab in our DFT code, 3 runs (112 to 238 atoms): 137 to 1,355 s each on 16 vCPUs (AMD EPYC).", "r²SCAN+rVV10 single point of a slab in our DFT code, 3 runs (112 to 238 atoms): 56 to 349 s each on 16 vCPUs (AMD EPYC, Intel Xeon)."]}